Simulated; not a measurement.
{"series": "Ordered monolayers: R = biphenyl-4-yl; bare Cu(111); 5.21 molecules per nm²", "what_changes": "the head", "about": "These values are gathered from the members' own records, and the series may have further members that aren't given here. A pair of members is compared in the methods that have both. The methods disagree on it if two put it in opposite orders, each by more than any stated margin, and it's otherwise too close to tell if one is within that margin. Signs are counted likewise. A percentage is null where the mean size is within the margin. Agreement between methods doesn't show that they're right.", "quantities": [{"quantity": "the energy of the equation, per molecule, in eV", "methods_and_checks": ["Plane-wave PAW DFT in VASP 6.6.1, at 0 K with no vibrations. rev-vdW-DF2 relaxed the structures, and r²SCAN+rVV10, optB88-vdW and BEEF-vdW are single points on those. These calculations missed our marks against measured monolayers, as their changes of work function are off by 69 to 87%, mostly too negative, and their energies are unchecked. A second, harder search of 55 random layers found a packing over 0.1 eV lower for 3 of them, by up to 0.3 eV (16%). It moved their changes of work function, which depend strongly on the packing, by about 0.14 eV (12%) on average, and by up to 1.6 eV."], "members": [{"member": "R–COOH → RCOO* + ½ H₂", "rev-vdW-DF2": -1.13, "r²SCAN+rVV10": -1.42, "optB88-vdW": -1.52, "BEEF-vdW": -0.44}, {"member": "R–PO(OH)₂ → RPO₃H* + ½ H₂", "note": "This layer is overcrowded: in rev-vdW-DF2 that of 4.55 per nm², at -1.86 eV a molecule, is lower even per area.", "rev-vdW-DF2": -1.23, "r²SCAN+rVV10": -1.61, "optB88-vdW": -1.64, "BEEF-vdW": -0.19}, {"member": "R–SH → RS* + ½ H₂", "note": "This layer is overcrowded: in rev-vdW-DF2 that of 4.55 per nm², at -1.65 eV a molecule, is lower even per area.", "rev-vdW-DF2": -1.26, "r²SCAN+rVV10": -1.56, "optB88-vdW": -1.49, "BEEF-vdW": -0.45}], "agreement": {"margin": 0.1, "all methods": {"on_each_member's_sign": {"agree": 3, "disagree": 0}, "on_each_pair's_order": {"agree": 0, "disagree": 2, "too_close_to_tell": 1}}, "r²SCAN+rVV10 against rev-vdW-DF2": {"on_each_member's_sign": {"agree": 3, "disagree": 0}, "on_each_pair's_order": {"agree": 1, "disagree": 0, "too_close_to_tell": 2}, "mean_difference": -0.323, "mean_absolute_difference_as_percent_of_the_mean_size": 26.8, "mean_absolute_difference_in_changes_between_members_as_percent_of_their_mean_size": null}, "optB88-vdW against rev-vdW-DF2": {"on_each_member's_sign": {"agree": 3, "disagree": 0}, "on_each_pair's_order": {"agree": 0, "disagree": 0, "too_close_to_tell": 3}, "mean_difference": -0.343, "mean_absolute_difference_as_percent_of_the_mean_size": 28.5, "mean_absolute_difference_in_changes_between_members_as_percent_of_their_mean_size": null}, "BEEF-vdW against rev-vdW-DF2": {"on_each_member's_sign": {"agree": 3, "disagree": 0}, "on_each_pair's_order": {"agree": 0, "disagree": 0, "too_close_to_tell": 3}, "mean_difference": 0.847, "mean_absolute_difference_as_percent_of_the_mean_size": 70.2, "mean_absolute_difference_in_changes_between_members_as_percent_of_their_mean_size": null}}}, {"quantity": "the change of work function, in eV", "methods_and_checks": ["Plane-wave PAW DFT in VASP 6.6.1, at 0 K with no vibrations. rev-vdW-DF2 relaxed the structures, and r²SCAN+rVV10, optB88-vdW and BEEF-vdW are single points on those. These calculations missed our marks against measured monolayers, as their changes of work function are off by 69 to 87%, mostly too negative, and their energies are unchecked. A second, harder search of 55 random layers found a packing over 0.1 eV lower for 3 of them, by up to 0.3 eV (16%). It moved their changes of work function, which depend strongly on the packing, by about 0.14 eV (12%) on average, and by up to 1.6 eV."], "members": [{"member": "R–COOH → RCOO* + ½ H₂", "rev-vdW-DF2": -1.78, "r²SCAN+rVV10": -1.87, "optB88-vdW": -1.67, "BEEF-vdW": -1.62}, {"member": "R–PO(OH)₂ → RPO₃H* + ½ H₂", "note": "This layer is overcrowded: in rev-vdW-DF2 that of 4.55 per nm², at -1.86 eV a molecule, is lower even per area.", "rev-vdW-DF2": -1.38, "r²SCAN+rVV10": -1.44, "optB88-vdW": -1.24, "BEEF-vdW": -1.21}, {"member": "R–SH → RS* + ½ H₂", "note": "This layer is overcrowded: in rev-vdW-DF2 that of 4.55 per nm², at -1.65 eV a molecule, is lower even per area.", "rev-vdW-DF2": -1.62, "r²SCAN+rVV10": -1.67, "optB88-vdW": -1.48, "BEEF-vdW": -1.43}], "agreement": {"margin": 0.3, "all methods": {"on_each_member's_sign": {"agree": 3, "disagree": 0}, "on_each_pair's_order": {"agree": 1, "disagree": 0, "too_close_to_tell": 2}}, "r²SCAN+rVV10 against rev-vdW-DF2": {"on_each_member's_sign": {"agree": 3, "disagree": 0}, "on_each_pair's_order": {"agree": 1, "disagree": 0, "too_close_to_tell": 2}, "mean_difference": -0.0667, "mean_absolute_difference_as_percent_of_the_mean_size": 4.2, "mean_absolute_difference_in_changes_between_members_as_percent_of_their_mean_size": null}, "optB88-vdW against rev-vdW-DF2": {"on_each_member's_sign": {"agree": 3, "disagree": 0}, "on_each_pair's_order": {"agree": 1, "disagree": 0, "too_close_to_tell": 2}, "mean_difference": 0.13, "mean_absolute_difference_as_percent_of_the_mean_size": 8.2, "mean_absolute_difference_in_changes_between_members_as_percent_of_their_mean_size": null}, "BEEF-vdW against rev-vdW-DF2": {"on_each_member's_sign": {"agree": 3, "disagree": 0}, "on_each_pair's_order": {"agree": 1, "disagree": 0, "too_close_to_tell": 2}, "mean_difference": 0.173, "mean_absolute_difference_as_percent_of_the_mean_size": 10.9, "mean_absolute_difference_in_changes_between_members_as_percent_of_their_mean_size": null}}}]}